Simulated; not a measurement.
{"material": "P4₂/mnm PbO₂(110) on Cmce P(010)", "family": "junctions of semiconductors and insulators", "design": {"substrate": "P", "film": "PbO2", "fit": 1}, "method": "Our DFT code. r²SCAN+rVV10 with PAW at 480 eV and a dipole correction, on two stoichiometric slabs that meet at one interface, in vacuum. A metal's slab is about 12 Å thick, and another's about 18 to 22 Å, or less in the densest crystals. The learned potential PET-MAD, with D3, thins the strained film, relaxes each slab's far face, and searches the placings of a few stored endings. It moves a magnetic metal, and some other magnets, only as a whole, and those thin as a usual metal does. For up to three pairs of endings, DFT then relaxes up to 6 Å on each side of the interface, with the rest of the film rigid, and the same atoms of each slab alone. The values are those of the pair with the highest work of separation less the cost of its two cuts, which is the potential's less what the bare slabs gain in DFT. Band edges are the unstrained bulk crystals' in HSE06, plus spin–orbit shifts from r²SCAN in VASP where an element is as heavy as Cu (in a magnet, only with Se, Br, Te or I). They are lined up by the atoms' potentials in each slab's middle, and followed to the interface along any field there. Where a metal's carriers enter r²SCAN's own bands, they are read just behind the relaxed atoms. The crystals were relaxed once beforehand in VASP's r²SCAN+rVV10, and PET-MAD ranked their faces.", "check_against_measurements": {"summary": "The valence offsets were compared with published measurements on 103 pairs, whatever face was measured, and the conduction offsets on 40, many of them derived from measured gaps. They were 0.91 and 0.93 eV off (root mean square). Half of the valence offsets were within 0.38 eV, but 19 missed by over 1 eV, and the worst by 3.9 eV. Sorted afterwards, those with a face that is said to be made neutral by a partly filled plane, or with a warning of a field, did no better than predicting no change, and those with a gap of over 6 eV were about 1.2 eV off. The work and the dipole are unchecked. About a fifth of the library was added after this comparison: most of its magnets, ordered alloys and semimetals, every crystal of over 24 atoms, and those with Pr, Nd or a noble gas.", "properties": {"valence offset": {"bar": "missed, with a mean error in a change of 0.92 eV, against a bar of 0.35 and 1.76 for predicting no change", "least_change_taken_as_resolved": "0.95 eV"}, "conduction offset": {"bar": "missed, with a mean error in a change of 0.70 eV, against a bar of 0.35 and 1.42 for predicting no change", "least_change_taken_as_resolved": "0.95 eV"}}}, "known_limit": "Our DFT code often warns that a k-mesh, which is shifted off Γ, lacks the crystal's symmetry. For 107 bulk crystals with that warning, the HSE06 gaps were within 0.1 eV of VASP's. Its effect on the slabs is untested.", "no_result": "PbO₂ has no gap in HSE06 with spin–orbit coupling.", "run_times": ["r²SCAN+rVV10 potentials and edges of a bulk crystal in our DFT code, 2 runs (4 to 6 atoms): 6 to 19 s each on 16 vCPUs (AMD EPYC, Intel Xeon).", "HSE06 band edges of a bulk crystal in our DFT code, 2 runs (4 to 6 atoms): 7 to 9 s each on 16 vCPUs (AMD EPYC).", "structure search with the learned potential PET-MAD and D3 (144 atoms): 582 s on 16 vCPUs (AMD EPYC)."]}